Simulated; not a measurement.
{"material": "amorphous As₂₉Ge₁₀Se₆₁", "family": "chalcogenide glasses", "design": {"Ge": 10, "As": 29, "Sb": 0, "Si": 0, "Ga": 0, "chalcogens": {"Se": 100}}, "nominal_atomic_percent": {"As": 29, "Ge": 10, "Se": 61.0}, "method": "One small cell of this glass, which a learned potential quenched from the melt. r²SCAN-D3 in the DFT code relaxed the atoms without spin, in a cell whose volume the potential had set, and HSE06 was run on the result. A gap lies between a cell's highest filled and lowest empty levels at Γ. The gap without tail states leaves about four orbitals per hundred atoms out of each band. The formation energy is from the elements' crystals, with no correction. The quench is many orders of magnitude faster than any real melt's, and the glass has no hydrogen or pores, so a deposited film may be denser or lighter. This composition may crystallise or unmix when it is really melted. In tests r²SCAN-D3 lowered the potential's resting cells by 20 to 75 meV/atom, so the potential's structures are approximate.", "check_against_measurements": "None of these values has been checked against measurements.", "atoms_in_the_cell": {"As": 22, "Ge": 8, "Se": 47}, "shows_crystalline_order": false, "formation_energy_ev_per_atom": -0.089, "r2scan_gap_ev": 1.38, "r2scan_gap_without_tail_states_ev": 1.845, "hse06_gap_ev": 1.811, "hse06_gap_without_tail_states_ev": 2.384, "relaxation": {"converged": true, "steps": 21, "energy_change_ev": -1.613, "largest_force_left_ev_per_angstrom": 0.032}, "structure_from_the_learned_potential": {"cubic_cell_side_angstrom": 13.386, "positions_angstrom": {"As": [[0.424, 3.292, 7.829], [11.59, 7.267, 8.193], [9.747, 2.523, 13.083], [10.03, 9.876, 13.36], [6.76, 3.517, 6.394], [6.642, 6.606, 5.236], [2.672, 10.773, 4.39], [8.137, 3.336, 9.658], [1.545, 6.661, 6.487], [11.206, 9.619, 5.198], [4.687, 7.318, 0.346], [12.685, 11.739, 5.026], [10.941, 1.829, 8.364], [1.591, 1.797, 2.215], [8.004, 0.583, 2.812], [2.898, 3.593, 12.71], [12.554, 8.81, 1.939], [9.652, 12.038, 2.988], [5.887, 12.053, 5.493], [0.942, 6.137, 1.208], [4.184, 11.368, 0.689], [9.172, 6.689, 7.621]], "Ge": [[8.256, 1.028, 10.473], [2.541, 0.297, 11.611], [6.892, 9.657, 2.49], [8.69, 8.482, 10.293], [5.092, 1.616, 9.014], [2.84, 10.226, 10.842], [2.813, 9.692, 7.813], [0.698, 3.772, 4.462]], "Se": [[10.501, 12.131, 0.743], [11.256, 0.042, 4.104], [9.024, 8.71, 1.908], [5.805, 3.46, 10.326], [6.891, 6.943, 10.786], [1.27, 11.691, 11.814], [12.004, 6.7, 0.89], [1.521, 5.571, 12.318], [1.959, 11.553, 6.576], [6.65, 13.198, 9.244], [6.531, 11.589, 1.194], [0.753, 11.552, 3.129], [9.098, 6.619, 5.228], [4.578, 9.542, 12.436], [12.937, 0.837, 7.541], [1.099, 1.969, 12.523], [11.91, 9.549, 7.508], [7.516, 0.453, 5.164], [4.21, 12.574, 3.824], [1.878, 1.743, 4.669], [7.83, 1.065, 12.808], [8.921, 3.896, 1.505], [2.335, 5.501, 4.507], [1.488, 8.506, 1.299], [10.461, 0.221, 10.122], [9.165, 4.326, 11.591], [12.138, 3.586, 9.538], [13.08, 3.302, 2.35], [6.213, 4.45, 4.235], [4.409, 10.813, 9.16], [12.684, 8.002, 4.24], [10.92, 7.608, 10.495], [12.42, 4.228, 6.061], [4.998, 8.19, 2.552], [9.468, 2.479, 3.286], [7.213, 10.143, 4.819], [3.592, 8.018, 6.369], [4.578, 13.381, 12.762], [8.264, 8.88, 7.997], [8.382, 10.415, 11.645], [6.992, 6.896, 13.124], [6.22, 5.658, 7.443], [2.097, 5.273, 8.348], [3.294, 3.461, 1.709], [4.698, 2.324, 6.775], [2.817, 0.972, 9.349], [1.549, 8.693, 9.595]]}}, "structure_relaxed_by_dft": {"cubic_cell_side_angstrom": 13.386, "positions_angstrom": {"As": [[0.65, 3.03, 7.655], [11.398, 7.552, 7.89], [9.744, 2.829, 13.337], [10.147, 9.815, 0.043], [6.621, 3.197, 6.484], [6.346, 6.164, 5.082], [1.917, 10.061, 4.163], [8.308, 3.409, 9.726], [1.495, 6.504, 6.619], [11.468, 10.253, 5.313], [4.581, 7.654, 13.345], [12.874, 12.398, 5.137], [11.069, 1.281, 8.281], [1.92, 1.93, 2.07], [8.024, 0.847, 2.788], [2.586, 3.674, 12.435], [12.614, 8.798, 2.118], [9.646, 12.312, 2.979], [5.736, 12.095, 5.227], [0.985, 6.035, 1.331], [4.367, 11.647, 1.212], [8.985, 6.868, 7.482]], "Ge": [[8.457, 1.117, 10.632], [2.61, 0.276, 11.966], [6.976, 9.628, 2.463], [8.643, 8.555, 10.255], [5.231, 1.531, 9.245], [2.986, 10.201, 10.81], [2.714, 9.593, 7.807], [0.827, 3.846, 4.326]], "Se": [[10.587, 12.07, 0.747], [11.307, 0.367, 3.904], [9.095, 8.695, 1.934], [5.934, 3.527, 10.31], [6.878, 6.949, 10.578], [1.448, 11.622, 11.953], [12.024, 6.469, 1.726], [1.028, 5.509, 12.359], [1.854, 11.223, 6.315], [6.837, 13.185, 9.495], [6.761, 11.61, 1.21], [0.665, 11.564, 2.866], [8.816, 6.698, 5.122], [4.919, 9.67, 12.098], [12.834, 13.237, 7.732], [0.947, 1.864, 12.611], [11.686, 9.956, 7.662], [7.501, 0.349, 5.091], [4.031, 12.411, 3.569], [2.266, 1.993, 4.506], [7.912, 1.329, 12.925], [8.622, 4.142, 1.619], [2.189, 5.794, 4.37], [1.359, 8.508, 1.135], [10.573, 0.154, 10.376], [9.46, 4.427, 11.512], [12.327, 3.14, 9.314], [13.27, 3.273, 2.218], [6.068, 3.898, 4.264], [4.227, 11.001, 8.95], [13.188, 8.621, 4.6], [10.889, 7.68, 10.224], [12.59, 4.079, 5.996], [5.046, 8.234, 2.26], [9.481, 2.728, 3.288], [6.859, 10.009, 4.813], [3.582, 7.781, 6.603], [4.553, 0.329, 13.328], [7.994, 9.022, 8.028], [8.476, 10.374, 11.771], [6.732, 6.606, 12.871], [5.961, 5.404, 7.317], [2.113, 4.9, 8.296], [3.441, 3.698, 1.324], [4.646, 1.904, 6.978], [2.961, 1.108, 9.771], [1.531, 8.701, 9.691]]}}, "run_times": ["a learned potential's quench at 0.5 K/ps in LAMMPS, 4 melts to a run, 4 runs (400 atoms): 4,540 to 6,723 s each on 4 vCPUs (AMD EPYC).", "a learned potential's quench of 6 small cells in LAMMPS (82 atoms): 177 s on 4 vCPUs (AMD EPYC).", "r²SCAN-D3 relaxation, 6 runs (77 to 82 atoms): 105 to 605 s each on 16 vCPUs (AMD EPYC, Intel Xeon).", "r²SCAN-D3 single point, 6 runs (77 to 82 atoms): 7 to 19 s each on 16 vCPUs (AMD EPYC, Intel Xeon).", "HSE06 single point, 6 runs (77 to 82 atoms): 38 to 56 s each on 16 vCPUs (AMD EPYC, Intel Xeon)."]}